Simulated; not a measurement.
{"subject": "Diffusion of the Co vacancy along the Σ11 (113)[1-10] symmetric tilt boundary of CoSi2 (fluorite)", "series": ["Vacancies, alone or with a guest, diffusing along the Σ11 (113)[1-10] symmetric tilt boundary of CoSi2 (fluorite), in which the moving element changes", "Diffusion of the Co vacancy along grain boundaries of CoSi2 (fluorite), in which the boundary changes"], "method": "Plane-wave PAW r²SCAN, at a cutoff of 510 eV, with no spin–orbit coupling, zero-point energy, tunnelling or entropy. The periodic cell has 180 sites and one defect, 8.4 Å from its images. Its size is fixed, as are the atoms at its second boundary, 12.1 Å away. The perfect crystal's cell has 96 sites, and meshes that are about as dense. A learned potential proposed the defect's forms and the hops between them, some of several atoms at once, within about 4.5 Å of the boundary. An optimiser of ours then relaxed on r²SCAN's forces the forms that might be lowest, and the forms and saddles of the lowest routes, aiming at 0.03 eV/Å, on 4 k-points and with a Gaussian smearing of 0.25 eV. Those runs had no spin. Hops in which atoms pass from site to site in a ring round the cell, or that take an antisite about half its width from the rest of the defect, were left out. Each relaxed hop was traced from end to end, in steps that move no atom by more than about 1 Å, so a short one may have no points but its ends and its top. No frequencies were calculated. Each energy is a single point on 25 k-points, with a search for lower electronic states, extrapolated from a smearing of 0.15 eV. There the program solves a few k-points and interpolates to the rest, and the search's trials take a coarser mesh. The other methods are such single points on r²SCAN's deciding structures, on 25 k-points, scaled to their own volume of CoSi2: PBEsol (390 eV, lengths × 0.9993) and RPBE (390 eV, lengths × 1.0144). Lengths, charges and moments are r²SCAN's. A route is a chain of hops that carries the defect on without end, at least partly along the named direction, and its migration barrier is its highest point over that defect's lowest form. Either element could hop into the vacancy, making antisites near it (up to three in the search's starts), so the defect is any such group that lacks one Co atom, and it travels whole. Routes that need a second vacancy are left out. The clean boundary has the crystal's composition, and a strongly bound defect may mean that a real one doesn't. Each migration barrier counts from the lowest state in its own cell, so where the boundary binds the mover it can have a higher one than the crystal and still carry more.", "known_errors": "In random cases without a gap, a second search, twice as hard and on another potential, changed the easiest direction's value by 0.03 eV on average (2% of the mean value), and by over 0.1 eV in 4 of 32, and the other direction's by 0.02 eV on average (1% of the mean value), and by over 0.1 eV in 3 of 32. In tests, mostly of metals' grain boundaries, a new search in a cell of about twice the area changed the easiest direction's value by 0.15 eV on average (8% of the mean value), and by over 0.1 eV in 7 of 12, and the other direction's by 0.13 eV on average (6% of the mean value), and by over 0.1 eV in 3 of 11. One ordered boundary or interface at 0 K isn't a real one, which is more disordered and has many routes. ", "lab_check": "Too few measurements could be compared to pass or fail our migration barriers in conducting compounds. The mean error of r²SCAN was 1.56 eV for 3 loosely measured activation energies of guests in films of TiN (205% of their size, with all of ours too high). Such measurements disagree widely, and a film may have open gaps between its grains.", "clean_boundary": {"method": "r²SCAN", "crystal": "fluorite", "sigma": 11, "disorientation_deg": 50.48, "energy_J_m2": 1.024, "excess_volume_A": 0.06, "roomiest_hole_radius_A": 2.29, "roomiest_hole_radius_in_the_bulk_A": 2.3, "repeat_in_coincidence_cells": 2, "found_by": "A search of 2,272 trials on interatomic potentials, ranked by the learned PET-MAD, varied the grains' slide, the boundary's number of atoms and its repeat, at the crystal's composition. r²SCAN relaxed the lowest candidates, and this is the lowest of those that ended soundly, or the simplest that ties with it."}, "doubts": ["Some of these results are doubtful; see the notes after them."], "in_the_perfect_crystal": [{"defect": "the Co vacancy", "searched": {"PET-OMAT": {"starts": 76, "forms": 35, "paths": 218}, "r²SCAN": {"forms": 7, "paths": 2, "further_tops_looked_at": 4}}, "forms": [{"form": "A", "emptiest_Co_site_before_it_was_emptied": {"neighbours_A": {"Si": [2.3, 2.3, 2.3, 2.3, 2.3, 2.3, 2.3, 2.3]}, "next_atom_beyond_those_A": 3.76, "Voronoi_volume_A3": 10.6}, "nearest_atom_to_that_site_now_A": 2.27, "over_the_lowest_form_eV": {"r²SCAN": 0.0}}, {"form": "B", "emptiest_Co_site_before_it_was_emptied": {"neighbours_A": {"Si": [2.3, 2.3, 2.3, 2.3, 2.3, 2.3, 2.3, 2.3]}, "next_atom_beyond_those_A": 3.76, "Voronoi_volume_A3": 10.6}, "nearest_atom_to_that_site_now_A": 2.27, "host_atoms_well_off_their_sites": 1, "over_the_lowest_form_eV": {"r²SCAN": 1.42}}, {"form": "C", "antisites": ["Si on Co, 4.4 Å from the empty site"], "element_of_the_empty_site": "Si", "emptiest_Si_site_before_it_was_emptied": {"neighbours_A": {"Co": [2.3, 2.3, 2.3, 2.3], "Si": [2.66, 2.66, 2.66, 2.66, 2.66, 2.66]}, "next_atom_beyond_those_A": 3.76, "Voronoi_volume_A3": 13.5}, "nearest_atom_to_that_site_now_A": 2.15, "over_the_lowest_form_eV": {"r²SCAN": 2.16}}, {"form": "D", "antisites": ["Co on Si, 2.3 Å from the empty site", "Si on Co, 3.8 Å from the empty site"], "element_of_the_empty_site": "Co", "emptiest_Co_site_before_it_was_emptied": {"neighbours_A": {"Si": [2.3, 2.3, 2.3, 2.3, 2.3, 2.3, 2.3, 2.3]}, "next_atom_beyond_those_A": 3.76, "Voronoi_volume_A3": 10.6}, "nearest_atom_to_that_site_now_A": 1.95, "over_the_lowest_form_eV": {"r²SCAN": 2.42}}, {"form": "E", "antisites": ["Si on Co, 3.8 Å from the empty site"], "atoms_between_sites": ["Co"], "element_of_the_empty_site": "Co", "emptiest_Co_site_before_it_was_emptied": {"neighbours_A": {"Si": [2.3, 2.3, 2.3, 2.3, 2.3, 2.3, 2.3, 2.3]}, "next_atom_beyond_those_A": 3.76, "Voronoi_volume_A3": 10.6}, "nearest_atom_to_that_site_now_A": 2.16, "host_atoms_well_off_their_sites": 1, "over_the_lowest_form_eV": {"r²SCAN": 2.59}}, {"form": "F", "antisites": ["Si on Co, 2.3 Å from the empty site", "Si on Co, 2.3 Å from the empty site"], "atoms_between_sites": ["Co"], "element_of_the_empty_site": "Si", "emptiest_Si_site_before_it_was_emptied": {"neighbours_A": {"Co": [2.3, 2.3, 2.3, 2.3], "Si": [2.66, 2.66, 2.66, 2.66, 2.66, 2.66]}, "next_atom_beyond_those_A": 3.76, "Voronoi_volume_A3": 13.5}, "nearest_atom_to_that_site_now_A": 1.96, "host_atoms_well_off_their_sites": 1, "over_the_lowest_form_eV": {"r²SCAN": 2.94}}, {"form": "G", "emptiest_Co_site_before_it_was_emptied": {"neighbours_A": {"Si": [2.3, 2.3, 2.3, 2.3, 2.3, 2.3, 2.3, 2.3]}, "next_atom_beyond_those_A": 3.76, "Voronoi_volume_A3": 10.6}, "nearest_atom_to_that_site_now_A": 2.26, "host_atoms_well_off_their_sites": 2, "over_the_lowest_form_eV": {"r²SCAN": 3.37}}], "main_hops": [{"hop": 1, "between_forms": ["A", "B"], "atoms_that_move_A": [["Co", 2.55]], "Co_at_the_top": {"neighbours_A": {"Si": [2.13, 2.14, 2.16, 2.17]}, "next_atom_beyond_those_A": 2.74, "Voronoi_volume_A3": 13.2, "Bader_charge_e": -0.87}, "top_over_its_two_ends_eV": {"r²SCAN": [2.63, 1.2]}, "top_over_the_lowest_form_eV": {"r²SCAN": 2.63}}], "lowest_route_in_any_direction": {"hops_in_a_repeat": 2, "repeat_A": 3.76, "highest_hop": 1, "migration_barrier_eV": {"r²SCAN": 2.63, "PBEsol": 2.56, "RPBE": 2.32}}}], "at_the_boundary": [{"defect": "the Co vacancy", "searched": {"PET-OMAT": {"starts": 793, "forms": 319, "paths": 939}, "r²SCAN": {"forms": 17, "paths": 18, "further_tops_looked_at": 18}}, "forms": [{"form": "A", "emptiest_Co_site_before_it_was_emptied": {"height_A": 1.31, "neighbours_A": {"Si": [2.29, 2.31, 2.32, 2.34, 2.35, 2.39, 2.47], "Co": [2.54, 2.62, 2.64, 2.73, 2.73]}, "next_atom_beyond_those_A": 3.49, "Voronoi_volume_A3": 10.9}, "nearest_atom_to_that_site_now_A": 2.14, "host_atoms_well_off_their_sites": 1, "over_the_lowest_form_eV": {"r²SCAN": 0.0}}, {"form": "B", "emptiest_Co_site_before_it_was_emptied": {"height_A": 1.31, "neighbours_A": {"Si": [2.29, 2.31, 2.32, 2.34, 2.35, 2.39, 2.47], "Co": [2.54, 2.62, 2.64, 2.73, 2.73]}, "next_atom_beyond_those_A": 3.49, "Voronoi_volume_A3": 10.9}, "nearest_atom_to_that_site_now_A": 2.13, "over_the_lowest_form_eV": {"r²SCAN": 0.0}}, {"form": "C", "emptiest_Co_site_before_it_was_emptied": {"height_A": 1.31, "neighbours_A": {"Si": [2.29, 2.31, 2.32, 2.34, 2.35, 2.39, 2.47], "Co": [2.54, 2.62, 2.64, 2.73, 2.73]}, "next_atom_beyond_those_A": 3.49, "Voronoi_volume_A3": 10.9}, "nearest_atom_to_that_site_now_A": 2.1, "host_atoms_well_off_their_sites": 1, "over_the_lowest_form_eV": {"r²SCAN": 0.04}}, {"form": "D", "emptiest_Co_site_before_it_was_emptied": {"height_A": 1.31, "neighbours_A": {"Si": [2.29, 2.31, 2.32, 2.34, 2.35, 2.39, 2.47], "Co": [2.54, 2.62, 2.64, 2.73, 2.73]}, "next_atom_beyond_those_A": 3.49, "Voronoi_volume_A3": 10.9}, "nearest_atom_to_that_site_now_A": 2.16, "host_atoms_well_off_their_sites": 1, "over_the_lowest_form_eV": {"r²SCAN": 0.04}}, {"form": "E", "emptiest_Co_site_before_it_was_emptied": {"height_A": 1.31, "neighbours_A": {"Si": [2.29, 2.31, 2.32, 2.34, 2.35, 2.39, 2.47], "Co": [2.54, 2.62, 2.64, 2.73, 2.73]}, "next_atom_beyond_those_A": 3.49, "Voronoi_volume_A3": 10.9}, "nearest_atom_to_that_site_now_A": 2.13, "host_atoms_well_off_their_sites": 1, "over_the_lowest_form_eV": {"r²SCAN": 0.45}}, {"form": "F", "emptiest_Co_site_before_it_was_emptied": {"height_A": 1.31, "neighbours_A": {"Si": [2.29, 2.31, 2.32, 2.34, 2.35, 2.39, 2.47], "Co": [2.54, 2.62, 2.64, 2.73, 2.73]}, "next_atom_beyond_those_A": 3.49, "Voronoi_volume_A3": 10.9}, "nearest_atom_to_that_site_now_A": 2.12, "host_atoms_well_off_their_sites": 1, "over_the_lowest_form_eV": {"r²SCAN": 0.47}}, {"form": "G", "emptiest_Co_site_before_it_was_emptied": {"height_A": 1.31, "neighbours_A": {"Si": [2.29, 2.31, 2.32, 2.34, 2.35, 2.39, 2.47], "Co": [2.54, 2.62, 2.64, 2.73, 2.73]}, "next_atom_beyond_those_A": 3.49, "Voronoi_volume_A3": 10.9}, "nearest_atom_to_that_site_now_A": 2.15, "host_atoms_well_off_their_sites": 1, "over_the_lowest_form_eV": {"r²SCAN": 1.29}}, {"form": "H", "emptiest_Co_site_before_it_was_emptied": {"height_A": 1.31, "neighbours_A": {"Si": [2.29, 2.31, 2.32, 2.34, 2.35, 2.39, 2.47], "Co": [2.54, 2.62, 2.64, 2.73, 2.73]}, "next_atom_beyond_those_A": 3.49, "Voronoi_volume_A3": 10.9}, "nearest_atom_to_that_site_now_A": 2.15, "host_atoms_well_off_their_sites": 1, "over_the_lowest_form_eV": {"r²SCAN": 1.72}}, {"form": "I", "antisites": ["Si on Co, 2.7 Å from the empty site"], "atoms_between_sites": ["Co", "Si"], "element_of_the_empty_site": "Co", "emptiest_Co_site_before_it_was_emptied": {"height_A": 1.31, "neighbours_A": {"Si": [2.29, 2.31, 2.32, 2.34, 2.35, 2.39, 2.47], "Co": [2.54, 2.62, 2.64, 2.73, 2.73]}, "next_atom_beyond_those_A": 3.49, "Voronoi_volume_A3": 10.9}, "nearest_atom_to_that_site_now_A": 2.21, "host_atoms_well_off_their_sites": 2, "over_the_lowest_form_eV": {"r²SCAN": 1.73}}, {"form": "J", "antisites": ["Co on Si, 4.4 Å from the empty site"], "atoms_between_sites": ["Si"], "element_of_the_empty_site": "Co", "emptiest_Co_site_before_it_was_emptied": {"height_A": 1.31, "neighbours_A": {"Si": [2.29, 2.31, 2.32, 2.34, 2.35, 2.39, 2.47], "Co": [2.54, 2.62, 2.64, 2.73, 2.73]}, "next_atom_beyond_those_A": 3.49, "Voronoi_volume_A3": 10.9}, "nearest_atom_to_that_site_now_A": 2.15, "host_atoms_well_off_their_sites": 1, "over_the_lowest_form_eV": {"r²SCAN": 1.88}}, {"form": "K", "emptiest_Co_site_before_it_was_emptied": {"height_A": 1.31, "neighbours_A": {"Si": [2.29, 2.31, 2.32, 2.34, 2.35, 2.39, 2.47], "Co": [2.54, 2.62, 2.64, 2.73, 2.73]}, "next_atom_beyond_those_A": 3.49, "Voronoi_volume_A3": 10.9}, "nearest_atom_to_that_site_now_A": 2.18, "host_atoms_well_off_their_sites": 1, "over_the_lowest_form_eV": {"r²SCAN": 2.44}}], "main_hops": [{"hop": 1, "between_forms": ["C", "A"], "atoms_that_move_A": [["Co", 2.56]], "Co_at_the_top": {"height_A": 0.29, "neighbours_A": {"Si": [2.15, 2.22, 2.23, 2.23]}, "next_atom_beyond_those_A": 2.71, "Voronoi_volume_A3": 13.7, "moment_muB": 0.9}, "top_over_its_two_ends_eV": {"r²SCAN": [1.45, 1.49]}, "top_over_the_lowest_form_eV": {"r²SCAN": 1.49}}, {"hop": 2, "between_forms": ["D", "B"], "atoms_that_move_A": [["Co", 2.56]], "Co_at_the_top": {"height_A": 0.19, "neighbours_A": {"Si": [2.16, 2.23, 2.26, 2.32, 2.56], "Co": [2.23, 2.44]}, "next_atom_beyond_those_A": 2.98, "Voronoi_volume_A3": 11.7, "moment_muB": 0.92}, "top_over_its_two_ends_eV": {"r²SCAN": [1.76, 1.8]}, "top_over_the_lowest_form_eV": {"r²SCAN": 1.8}}, {"hop": 3, "between_forms": ["D", "A"], "atoms_that_move_A": [["Co", 2.88], ["Co", 2.87]], "Co_at_the_top": {"height_A": 0.04, "neighbours_A": {"Co": [2.2, 2.59], "Si": [2.2, 2.21, 2.31, 2.54, 2.65, 2.65]}, "next_atom_beyond_those_A": 3.2, "Voronoi_volume_A3": 12.4}, "top_over_its_two_ends_eV": {"r²SCAN": [2.02, 2.06]}, "top_over_the_lowest_form_eV": {"r²SCAN": 2.06}}, {"hop": 4, "between_forms": ["D", "C"], "atoms_that_move_A": [["Co", 2.87], ["Co", 2.86]], "Co_at_the_top": {"height_A": 0.04, "neighbours_A": {"Co": [2.2], "Si": [2.2, 2.21, 2.34]}, "next_atom_beyond_those_A": 2.61, "Voronoi_volume_A3": 12.7}, "top_over_its_two_ends_eV": {"r²SCAN": [2.02, 2.02]}, "top_over_the_lowest_form_eV": {"r²SCAN": 2.06}}, {"hop": 5, "between_forms": ["K", "E"], "atoms_that_move_A": [["Co", 2.08], ["Si", 0.93]], "Co_at_the_top": {"height_A": 1.82, "neighbours_A": {"Si": [2.04, 2.14, 2.15, 2.28], "Co": [2.21, 2.6, 2.62]}, "next_atom_beyond_those_A": 3.02, "Voronoi_volume_A3": 11.6}, "top_over_its_two_ends_eV": {"r²SCAN": [0.08, 2.07]}, "top_over_the_lowest_form_eV": {"r²SCAN": 2.52}}, {"hop": 6, "between_forms": ["E", "J"], "atoms_that_move_A": [["Co", 2.36], ["Si", 1.79]], "Co_at_the_top": {"height_A": 1.99, "neighbours_A": {"Si": [2.11, 2.2, 2.2, 2.51, 2.73], "Co": [2.33, 2.56, 2.58]}, "next_atom_beyond_those_A": 3.08, "Voronoi_volume_A3": 12.4, "moment_muB": 0.87}, "top_over_its_two_ends_eV": {"r²SCAN": [2.16, 0.73]}, "top_over_the_lowest_form_eV": {"r²SCAN": 2.61}}, {"hop": 7, "between_forms": ["K", "B"], "atoms_that_move_A": [["Co", 2.38], ["Si", 0.88]], "Co_at_the_top": {"height_A": 1.35, "neighbours_A": {"Si": [2.05, 2.17, 2.3, 2.4, 2.52], "Co": [2.15]}, "next_atom_beyond_those_A": 2.73, "Voronoi_volume_A3": 12.8}, "top_over_its_two_ends_eV": {"r²SCAN": [0.41, 2.85]}, "top_over_the_lowest_form_eV": {"r²SCAN": 2.85}}, {"hop": 8, "between_forms": ["A", "J"], "atoms_that_move_A": [["Co", 2.56], ["Co", 2.33], ["Si", 1.86]], "Co_at_the_top": {"height_A": 1.93, "neighbours_A": {"Si": [2.1, 2.14, 2.34, 2.37, 2.4, 2.45], "Co": [2.36]}, "next_atom_beyond_those_A": 2.99, "Voronoi_volume_A3": 12.4}, "top_over_its_two_ends_eV": {"r²SCAN": [3.45, 1.57]}, "top_over_the_lowest_form_eV": {"r²SCAN": 3.45}}], "lowest_route_along_[1-10]": {"hops_in_a_repeat": 5, "repeat_A": {"[1-10]": 7.52, "[33-2]": 0.0}, "highest_hop": 4, "migration_barrier_eV": {"r²SCAN": 2.06, "PBEsol": 2.01, "RPBE": 1.74}}, "lowest_route_along_[33-2]": {"hops_in_a_repeat": 6, "repeat_A": {"[1-10]": 1.88, "[33-2]": 6.23}, "highest_hop": 8, "migration_barrier_eV": {"r²SCAN": 3.45, "PBEsol": 3.33, "RPBE": 2.98}}}], "result": {"in the perfect crystal": {"migration_barrier_eV": {"r²SCAN": 2.63, "PBEsol": 2.56, "RPBE": 2.32}}, "along [1-10]": {"migration_barrier_eV": {"r²SCAN": 2.06, "PBEsol": 2.01, "RPBE": 1.74}}, "along [33-2]": {"migration_barrier_eV": {"r²SCAN": 3.45, "PBEsol": 3.33, "RPBE": 2.98}}, "segregation_energy_eV_negative_if_bound": {"r²SCAN": -1.74, "PBEsol": -1.52, "RPBE": -1.5}, "easiest_top_over_the_lowest_state_in_the_perfect_crystal_eV": {"r²SCAN": 0.32, "PBEsol": 0.49, "RPBE": 0.24}, "easiest_direction_less_the_perfect_crystal_eV": {"r²SCAN": -0.57, "PBEsol": -0.55, "RPBE": -0.58}, "agreement": "The methods agree on the sign. In r²SCAN, PBEsol and RPBE the migration barrier is lower along the boundary. They span 0.03 eV, or 5% of the largest.", "with_the_segregation_energy_counted": {"about": "That difference plus the segregation energy is the change in the activation energy of the flux that this defect carries, while it's dilute and in equilibrium with the perfect crystal. A strongly bound one soon fills its sites, and then gains less. Another defect may carry more.", "easiest_direction_less_the_perfect_crystal_eV": {"r²SCAN": -2.31, "PBEsol": -2.07, "RPBE": -2.08}, "agreement": "The methods agree on the sign. In r²SCAN, PBEsol and RPBE that flux has a lower activation energy along the boundary. They span 0.24 eV, or 10% of the largest."}, "log10_rates": {"about": "The common logarithm of (kT/h) exp(−E/kT), per second, with that migration barrier as E. The prefactor is assumed, and entropies and correlation are left out, so it may be off by a few powers of ten. It's for a defect that is already there.", "at_100_C": {"easiest direction": {"r²SCAN": -14.9, "PBEsol": -14.3, "RPBE": -10.6, "spread": 4.3}, "perfect crystal": {"r²SCAN": -22.6, "PBEsol": -21.7, "RPBE": -18.4, "spread": 4.2}}, "at_400_C": {"easiest direction": {"r²SCAN": -2.3, "PBEsol": -1.9, "RPBE": 0.1, "spread": 2.4}, "perfect crystal": {"r²SCAN": -6.5, "PBEsol": -6.0, "RPBE": -4.2, "spread": 2.3}}}}, "structures": {"of": "the Co vacancy, at the boundary, relaxed in r²SCAN", "cell_A": [[9.3966, 6.233, 0.0], [-5.638, 6.233, 0.0], [0.0, 0.0, 24.167]], "boundary_at_z_A": 12.08, "symbols": "Si Si Si Si Si Si Si Si Si Si Si Si Si Si Si Si Si Si Si Si Co Co Co Co Co Co Si Si Si Si Si Si Si Si Si Si Si Si Si Si Si Si Si Si Si Si Si Si Si Si Si Si Si Si Si Si Si Si Si Si Si Si Si Si Si Si Si Si Si Si Si Si Si Si Si Si Si Si Si Si Si Si Si Si Si Si Si Si Si Si Si Si Si Si Si Si Si Si Si Si Si Si Si Si Si Si Si Si Si Si Si Si Si Si Si Si Si Si Si Si Si Si Si Si Si Si Co Co Co Co Co Co Co Co Co Co Co Co Co Co Co Co Co Co Co Co Co Co Co Co Co Co Co Co Co Co Co Co Co Co Co Co Co Co Co Co Co Co Co Co Co Co Co Co Co Co Co Co Co", "lowest_form_A": [[5.77, 3.02, 0.04], [1.75, 3.0, 0.04], [3.74, 4.72, 1.1], [7.53, 4.78, 1.14], [3.75, 0.21, 1.38], [7.53, 0.15, 1.49], [1.9, 6.19, 22.57], [3.75, 0.09, 22.69], [7.52, 4.69, 23.04], [3.75, 4.53, 23.04], [7.65, 9.26, 0.04], [3.63, 9.23, 0.04], [5.62, 10.95, 1.1], [9.41, 11.02, 1.14], [5.63, 6.44, 1.38], [9.41, 6.39, 1.49], [3.78, 12.42, 22.57], [5.63, 6.33, 22.69], [9.4, 10.92, 23.04], [5.63, 10.76, 23.04], [7.51, 2.23, 22.85], [1.81, 0.6, 24.09], [5.7, 0.65, 24.14], [9.39, 8.46, 22.85], [3.69, 6.83, 24.09], [7.58, 6.89, 24.14], [5.64, 1.8, 2.29], [1.88, 1.76, 2.29], [3.76, 3.48, 3.28], [7.51, 3.48, 3.29], [1.88, 5.18, 4.06], [5.64, 5.19, 4.06], [1.89, 0.64, 4.75], [5.63, 0.64, 4.72], [3.76, 2.31, 5.55], [7.52, 2.31, 5.56], [1.87, 4.04, 6.46], [5.64, 4.04, 6.44], [3.75, 5.71, 7.27], [7.52, 5.72, 7.27], [7.51, 1.16, 7.97], [3.76, 1.16, 7.97], [1.89, 2.86, 8.74], [5.64, 2.83, 8.68], [7.6, 4.59, 9.7], [3.68, 4.57, 9.68], [7.53, -0.11, 10.61], [5.62, 6.28, 10.5], [1.9, 1.64, 10.93], [5.64, 1.52, 10.96], [3.89, 3.23, 12.11], [7.37, 3.23, 12.11], [5.64, 1.47, 13.22], [1.88, 1.54, 13.18], [5.64, 6.13, 13.56], [1.92, 6.05, 13.49], [3.76, 4.47, 14.36], [7.52, 4.48, 14.35], [5.64, 2.77, 15.37], [1.88, 2.76, 15.36], [7.52, 1.06, 16.13], [3.76, 1.06, 16.13], [7.52, 5.61, 16.8], [3.76, 5.6, 16.83], [5.63, 3.93, 17.63], [1.89, 3.93, 17.63], [7.52, 2.2, 18.51], [3.76, 2.19, 18.52], [5.64, 0.52, 19.33], [1.87, 0.52, 19.33], [1.88, 5.06, 20.03], [5.65, 5.06, 20.04], [7.51, 3.39, 20.76], [3.76, 3.35, 20.82], [1.95, 1.62, 21.76], [5.56, 1.65, 21.78], [7.52, 8.03, 2.29], [3.76, 8.0, 2.3], [5.65, 9.72, 3.28], [9.39, 9.72, 3.3], [3.76, 11.42, 4.06], [7.52, 11.42, 4.06], [3.76, 6.87, 4.75], [7.51, 6.88, 4.74], [5.63, 8.54, 5.56], [9.4, 8.55, 5.57], [3.76, 10.28, 6.46], [7.52, 10.27, 6.46], [5.65, 11.95, 7.28], [9.39, 11.94, 7.28], [9.4, 7.4, 7.94], [5.64, 7.4, 7.95], [3.75, 9.11, 8.74], [7.52, 9.1, 8.74], [9.39, 10.78, 9.77], [5.64, 10.82, 9.76], [9.4, 6.14, 10.62], [7.52, 12.36, 10.6], [3.74, 7.89, 10.94], [7.52, 7.86, 10.91], [5.63, 9.48, 12.06], [9.44, 9.43, 12.06], [7.5, 7.8, 13.17], [3.78, 7.78, 13.18], [7.51, 12.3, 13.5], [3.74, 12.31, 13.47], [5.64, 10.75, 14.33], [9.4, 10.71, 14.34], [7.52, 9.01, 15.36], [3.75, 9.01, 15.36], [9.4, 7.3, 16.12], [5.64, 7.31, 16.12], [9.4, 11.84, 16.79], [5.63, 11.83, 16.82], [7.51, 10.17, 17.63], [3.76, 10.17, 17.62], [9.4, 8.43, 18.51], [5.64, 8.43, 18.52], [7.52, 6.75, 19.33], [3.75, 6.75, 19.33], [3.75, 11.29, 20.04], [7.52, 11.29, 20.03], [9.39, 9.62, 20.76], [5.64, 9.59, 20.82], [3.83, 7.86, 21.76], [7.44, 7.88, 21.78], [5.64, 4.11, 2.04], [1.87, 4.04, 2.06], [3.76, 1.2, 3.45], [7.52, 1.2, 3.48], [3.76, 4.62, 5.26], [7.52, 4.62, 5.27], [1.89, 1.74, 6.76], [5.64, 1.72, 6.73], [5.64, 5.15, 8.51], [1.85, 5.15, 8.54], [7.48, 2.28, 10.01], [3.8, 2.28, 10.01], [5.64, 4.0, 10.77], [3.83, 5.65, 12.03], [3.77, 2.18, 14.12], [7.52, 2.17, 14.12], [5.64, 5.05, 15.55], [1.89, 5.04, 15.54], [5.64, 1.62, 17.34], [1.88, 1.62, 17.34], [7.52, 4.51, 18.8], [3.76, 4.49, 18.85], [3.76, 1.06, 20.59], [7.52, 1.07, 20.59], [1.85, 3.91, 22.08], [5.66, 3.96, 22.09], [7.52, 10.34, 2.04], [3.75, 10.28, 2.06], [5.64, 7.43, 3.46], [9.4, 7.44, 3.49], [5.64, 10.85, 5.27], [9.39, 10.86, 5.28], [3.75, 7.97, 6.77], [7.52, 7.97, 6.75], [7.52, 11.38, 8.55], [3.78, 11.4, 8.54], [9.41, 8.47, 9.98], [5.63, 8.53, 9.97], [1.79, 11.89, 12.03], [9.42, 11.82, 12.06], [5.64, 11.89, 12.03], [5.64, 8.47, 14.12], [9.39, 8.41, 14.11], [7.52, 11.29, 15.55], [3.76, 11.3, 15.53], [7.52, 7.86, 17.33], [3.76, 7.86, 17.33], [9.4, 10.74, 18.8], [5.64, 10.72, 18.84], [5.64, 7.3, 20.59], [9.4, 7.31, 20.59], [3.73, 10.14, 22.08], [7.54, 10.2, 22.09]], "top_of_the_easiest_route_A": [[5.77, 3.02, 0.04], [1.75, 3.0, 0.04], [3.74, 4.72, 1.1], [7.53, 4.78, 1.14], [3.75, 0.21, 1.38], [7.53, 0.15, 1.49], [1.9, 6.19, 22.57], [3.75, 0.09, 22.69], [7.52, 4.69, 23.04], [3.75, 4.53, 23.04], [7.65, 9.26, 0.04], [3.63, 9.23, 0.04], [5.62, 10.95, 1.1], [9.41, 11.02, 1.14], [5.63, 6.44, 1.38], [9.41, 6.39, 1.49], [3.78, 12.42, 22.57], [5.63, 6.33, 22.69], [9.4, 10.92, 23.04], [5.63, 10.76, 23.04], [7.51, 2.23, 22.85], [1.81, 0.6, 24.09], [5.7, 0.65, 24.14], [9.39, 8.46, 22.85], [3.69, 6.83, 24.09], [7.58, 6.89, 24.14], [5.64, 1.79, 2.29], [1.88, 1.76, 2.29], [3.77, 3.48, 3.28], [7.5, 3.48, 3.29], [1.88, 5.18, 4.06], [5.64, 5.18, 4.06], [1.89, 0.63, 4.73], [5.63, 0.64, 4.75], [3.76, 2.3, 5.55], [7.52, 2.31, 5.57], [1.88, 4.01, 6.43], [5.64, 4.04, 6.47], [3.77, 5.71, 7.26], [7.52, 5.7, 7.28], [7.52, 1.16, 7.94], [3.76, 1.16, 7.95], [1.86, 2.85, 8.72], [5.62, 2.89, 8.75], [7.5, 4.58, 9.76], [3.78, 4.57, 9.72], [7.62, 0.03, 10.39], [5.6, 6.15, 10.63], [1.86, 1.58, 10.9], [5.63, 1.61, 10.93], [3.22, 3.45, 12.04], [7.59, 3.26, 12.05], [5.63, 1.54, 13.16], [1.86, 1.56, 13.19], [5.6, 6.12, 13.47], [1.99, 6.22, 13.71], [3.79, 4.53, 14.37], [7.5, 4.54, 14.32], [5.62, 2.83, 15.34], [1.86, 2.79, 15.37], [7.52, 1.1, 16.14], [3.75, 1.11, 16.13], [7.52, 5.63, 16.81], [3.77, 5.63, 16.85], [5.64, 3.97, 17.62], [1.89, 3.94, 17.66], [7.52, 2.22, 18.51], [3.76, 2.21, 18.53], [5.64, 0.53, 19.32], [1.88, 0.52, 19.34], [1.88, 5.07, 20.04], [5.65, 5.07, 20.05], [7.51, 3.4, 20.76], [3.77, 3.36, 20.82], [1.95, 1.63, 21.77], [5.56, 1.65, 21.78], [7.52, 8.03, 2.29], [3.76, 7.99, 2.29], [5.64, 9.71, 3.27], [9.39, 9.71, 3.28], [3.76, 11.41, 4.06], [7.52, 11.42, 4.06], [3.76, 6.86, 4.74], [7.51, 6.86, 4.72], [5.63, 8.54, 5.54], [9.4, 8.54, 5.54], [3.75, 10.27, 6.46], [7.52, 10.25, 6.43], [5.63, 11.92, 7.26], [9.4, 11.94, 7.26], [9.39, 7.36, 7.89], [5.65, 7.41, 7.96], [3.78, 9.1, 8.74], [7.54, 9.07, 8.73], [9.4, 10.69, 9.74], [5.62, 10.76, 9.72], [9.43, 6.05, 10.65], [7.44, 12.47, 10.38], [9.41, 1.69, 10.92], [7.53, 7.74, 10.9], [6.25, 9.65, 12.05], [9.43, 9.27, 12.05], [7.54, 7.72, 13.19], [3.78, 7.9, 13.16], [7.43, 12.44, 13.72], [3.79, 12.27, 13.46], [5.62, 10.72, 14.38], [9.4, 10.66, 14.35], [7.54, 9.02, 15.37], [3.78, 9.04, 15.36], [9.39, 7.3, 16.18], [5.65, 7.35, 16.11], [9.4, 11.86, 16.82], [5.63, 11.84, 16.85], [7.51, 10.17, 17.66], [3.76, 10.18, 17.64], [9.4, 8.45, 18.53], [5.64, 8.44, 18.53], [7.52, 6.76, 19.34], [3.76, 6.76, 19.32], [3.75, 11.3, 20.05], [7.52, 11.3, 20.04], [9.39, 9.63, 20.76], [5.64, 9.59, 20.83], [3.83, 7.86, 21.77], [7.44, 7.88, 21.79], [5.64, 4.11, 2.03], [1.87, 4.04, 2.06], [3.76, 1.2, 3.45], [7.52, 1.2, 3.49], [3.77, 4.61, 5.26], [7.51, 4.61, 5.27], [1.88, 1.72, 6.74], [5.63, 1.74, 6.76], [5.64, 5.17, 8.55], [1.88, 5.12, 8.49], [3.74, 2.31, 9.99], [1.02, 5.16, 12.05], [7.52, 5.62, 12.05], [3.65, 5.75, 12.04], [3.74, 2.27, 14.09], [7.5, 2.25, 14.13], [5.64, 5.11, 15.54], [1.89, 5.06, 15.6], [5.64, 1.66, 17.32], [1.88, 1.64, 17.34], [7.52, 4.52, 18.81], [3.77, 4.5, 18.86], [3.76, 1.07, 20.59], [7.52, 1.08, 20.58], [1.85, 3.91, 22.08], [5.66, 3.96, 22.1], [7.52, 10.34, 2.03], [3.75, 10.27, 2.05], [5.64, 7.43, 3.45], [9.4, 7.43, 3.48], [5.63, 10.84, 5.25], [9.4, 10.85, 5.26], [3.77, 7.96, 6.76], [7.51, 7.96, 6.72], [7.52, 11.35, 8.48], [3.75, 11.36, 8.55], [9.4, 8.35, 9.93], [5.68, 8.5, 10.0], [1.86, 8.52, 9.96], [8.22, 11.25, 12.04], [5.73, 11.96, 12.04], [5.68, 8.47, 14.09], [9.4, 8.33, 14.16], [7.51, 11.3, 15.61], [3.75, 11.3, 15.55], [7.52, 7.88, 17.35], [3.77, 7.88, 17.33], [9.4, 10.76, 18.82], [5.63, 10.73, 18.86], [5.64, 7.3, 20.59], [9.4, 7.31, 20.59], [3.73, 10.14, 22.08], [7.54, 10.2, 22.1]]}, "notes_on_the_results": {"doubts": ["For the Co vacancy, at the boundary: its highest hop along [33-2] moves 3 atoms at once, by 6.8 Å in all, in a cell only 8.4 Å wide, so its barrier may depend on that width."]}, "run_times": ["search for forms and paths on the learned potential PET-OMAT, 3 runs (179 atoms): 148 to 5,618 s each on 16 vCPUs (AMD EPYC, Intel Xeon).", "r²SCAN relaxations of forms, paths and saddles in the DFT code, 54 runs (95 to 179 atoms): 52 to 10,718 s each on 8 vCPUs (AMD EPYC, AMD EPYC 9755, Intel Xeon, Intel Xeon 6975P-C).", "search for forms and paths on the learned potential PET-OMAT, 25 runs (95 to 179 atoms): 4 to 1,576 s each on 8 vCPUs (AMD EPYC, Intel Xeon).", "r²SCAN relaxations of forms, paths and saddles in the DFT code, 4 runs (179 atoms): 3,261 to 10,253 s each on 32 vCPUs (AMD EPYC, Intel Xeon).", "r²SCAN single point, with a search for lower electronic states, in the DFT code, 10 runs (179 atoms): 958 to 3,938 s each on 16 vCPUs (AMD EPYC, AMD EPYC 9755, Intel Xeon, Intel Xeon 6975P-C).", "r²SCAN single point, with a search for lower electronic states, in the DFT code, 10 runs (179 to 180 atoms): 59 to 102 s each on one H100.", "r²SCAN single point, with a search for lower electronic states, in the DFT code, in which at least one calculation stopped for want of memory, 2 runs (179 atoms): 2,238 to 2,248 s each on 16 vCPUs (AMD EPYC 9755).", "PBEsol stresses of the perfect crystal, for its lattice, in the DFT code (3 atoms): 6 s on 16 vCPUs (AMD EPYC).", "PBEsol single point, with a search for lower electronic states, in the DFT code, 6 runs (179 to 180 atoms): 25 to 33 s each on one H100.", "RPBE stresses of the perfect crystal, for its lattice, in the DFT code (3 atoms): 6 s on 16 vCPUs (AMD EPYC).", "RPBE single point, with a search for lower electronic states, in the DFT code, 5 runs (179 atoms): 24 to 35 s each on one H100.", "RPBE single point, with a search for lower electronic states, in the DFT code (180 atoms): 26 s on one H200.", "r²SCAN single point, with a search for lower electronic states, in the DFT code, 8 runs (95 to 96 atoms): 340 to 666 s each on 8 vCPUs (AMD EPYC).", "r²SCAN single point, with a search for lower electronic states, in the DFT code, in which at least one calculation stopped for want of memory (95 atoms): 644 s on 8 vCPUs (AMD EPYC).", "r²SCAN single point, with a search for lower electronic states, in the DFT code (95 atoms): 33 s on one H200.", "PBEsol single point, with a search for lower electronic states, in the DFT code, 3 runs (95 to 96 atoms): 149 to 234 s each on 8 vCPUs (AMD EPYC).", "RPBE single point, with a search for lower electronic states, in the DFT code, 3 runs (95 to 96 atoms): 137 to 205 s each on 8 vCPUs (AMD EPYC)."]}